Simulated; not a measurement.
{"material": "amorphous Si₅₉Ta₄₁ oxide", "family": "silicate, aluminate and oxynitride glasses", "design": {"Al": 0, "Mg": 0, "Sr": 0, "La": 0, "Y": 0, "Sc": 0, "Ta": 41, "Ti": 0, "nitrogen": 0}, "nominal_atomic_percent": {"Si": 18.41, "Ta": 12.79, "O": 68.8}, "method": "One small cell of this glass, which a learned potential quenched from the melt. r²SCAN in the DFT code relaxed the atoms without spin, in a cell whose volume the potential had set, and HSE06 was run on the result. A gap lies between a cell's highest filled and lowest empty levels at Γ, so tail and defect states count. The formation energy is from the elements' crystals and O₂ and N₂ molecules, with no correction. The quench is many orders of magnitude faster than any real melt's, and the glass has no hydrogen or pores, so a deposited film may be denser or lighter. This composition may crystallise or unmix when it is really melted.", "check_against_measurements": "None of these values has been checked against measurements.", "atoms_in_the_cell": {"O": 55, "Si": 15, "Ta": 10}, "shows_crystalline_order": false, "formation_energy_ev_per_atom": -2.93, "r2scan_gap_ev": 3.998, "hse06_gap_ev": 5.159, "relaxation": {"converged": true, "steps": 7, "energy_change_ev": -0.24, "largest_force_left_ev_per_angstrom": 0.038}, "structure_from_the_learned_potential": {"cubic_cell_side_angstrom": 10.836, "positions_angstrom": {"O": [[9.665, 3.953, 8.467], [5.711, 3.275, 8.161], [9.618, 3.447, 4.398], [2.135, 5.287, 4.956], [4.221, 3.67, 5.994], [3.257, 10.42, 9.128], [2.048, 4.351, 10.02], [5.081, 10.47, 4.59], [1.94, 1.669, 10.136], [8.181, 9.682, 4.209], [3.843, 7.748, 9.015], [2.274, 3.044, 1.488], [4.316, 3.53, 3.159], [2.183, 8.688, 7.195], [0.344, 6.203, 8.634], [7.497, 2.047, 9.976], [9.19, 10.117, 7.52], [10.457, 10.658, 5.248], [7.464, 7.398, 5.35], [3.293, 2.061, 7.922], [8.167, 1.682, 5.589], [3.47, 1.042, 2.886], [0.015, 7.833, 1.265], [5.5, 6.049, 6.564], [7.578, 4.297, 5.898], [0.829, 10.809, 7.554], [5.98, 3.109, 1.201], [1.897, 6.944, 10.505], [9.332, 6.105, 6.853], [9.944, 1.109, 9.251], [0.164, 5.42, 3.3], [3.494, 9.192, 3.017], [4.599, 7.126, 1.841], [6.758, 6.718, 0.376], [9.239, 6.604, 10.362], [6.297, 5.296, 2.623], [4.573, 9.552, 7.094], [6.977, 3.04, 3.675], [3.036, 5.64, 7.616], [2.179, 6.999, 2.631], [7.282, 6.395, 8.557], [10.681, 9.245, 9.523], [7.67, 4.429, 10.254], [9.321, 7.424, 3.524], [4.095, 6.949, 4.491], [10.714, 3.106, 0.171], [2.53, 10.692, 4.994], [6.888, 7.864, 2.77], [4.724, 4.887, 10.076], [0.833, 8.344, 4.642], [0.378, 4.343, 6.514], [5.262, 1.279, 6.508], [6.921, 10.118, 6.436], [4.603, 1.764, 10.123], [1.797, 2.801, 3.979]], "Si": [[4.63, 2.6, 7.147], [3.272, 1.208, 9.325], [6.156, 6.733, 1.877], [3.457, 9.08, 8.175], [1.544, 3.075, 0.037], [7.942, 8.099, 3.96], [5.415, 10.557, 6.182], [7.728, 6.061, 10.089], [3.612, 7.561, 3.061], [2.993, 2.603, 2.866], [10.401, 5.19, 7.639], [8.091, 3.15, 4.86], [3.671, 10.566, 3.817], [10.397, 10.54, 8.522], [5.88, 3.727, 2.685]], "Ta": [[9.231, 2.768, 9.826], [3.778, 5.521, 5.87], [7.392, 6.038, 6.654], [0.335, 7.291, 3.064], [3.182, 5.891, 9.486], [8.602, 10.708, 5.77], [0.102, 7.472, 10.181], [5.87, 3.231, 10.115], [0.61, 4.133, 4.624], [1.206, 9.784, 5.903]]}}, "structure_relaxed_by_dft": {"cubic_cell_side_angstrom": 10.836, "positions_angstrom": {"O": [[9.66, 3.909, 8.409], [5.649, 3.267, 8.165], [9.604, 3.495, 4.458], [2.091, 5.334, 4.966], [4.16, 3.714, 5.988], [3.212, 10.416, 9.178], [2.115, 4.397, 10.058], [5.067, 10.428, 4.591], [1.92, 1.714, 10.09], [8.097, 9.706, 4.247], [3.907, 7.761, 8.997], [2.275, 3.013, 1.479], [4.313, 3.497, 3.163], [2.183, 8.675, 7.23], [0.27, 6.206, 8.623], [7.486, 2.033, 9.961], [9.153, 10.172, 7.56], [10.427, 10.53, 5.277], [7.456, 7.395, 5.371], [3.309, 1.995, 7.875], [8.191, 1.691, 5.575], [3.45, 1.027, 2.899], [0.012, 7.785, 1.269], [5.47, 6.029, 6.591], [7.468, 4.278, 5.881], [0.815, 10.784, 7.538], [5.944, 3.164, 1.18], [1.91, 7.003, 10.444], [9.323, 5.997, 6.758], [9.97, 1.109, 9.289], [0.133, 5.387, 3.268], [3.457, 9.184, 3.029], [4.647, 7.166, 1.848], [6.774, 6.639, 0.39], [9.226, 6.632, 10.361], [6.268, 5.292, 2.68], [4.512, 9.665, 7.113], [6.986, 3.015, 3.643], [2.975, 5.67, 7.626], [2.211, 6.973, 2.626], [7.309, 6.344, 8.558], [10.692, 9.234, 9.503], [7.776, 4.389, 10.255], [9.417, 7.548, 3.646], [4.102, 6.945, 4.497], [10.726, 3.154, 0.144], [2.522, 10.709, 5.019], [6.979, 7.816, 2.763], [4.764, 4.947, 10.043], [0.962, 8.306, 4.623], [0.438, 4.296, 6.541], [5.293, 1.36, 6.383], [6.897, 10.161, 6.503], [4.562, 1.785, 10.115], [1.794, 2.821, 3.987]], "Si": [[4.61, 2.612, 7.107], [3.245, 1.204, 9.302], [6.191, 6.711, 1.891], [3.448, 9.105, 8.196], [1.563, 3.109, 0.02], [7.965, 8.115, 3.994], [5.408, 10.599, 6.174], [7.754, 6.023, 10.093], [3.637, 7.557, 3.062], [2.984, 2.588, 2.867], [10.407, 5.168, 7.604], [8.068, 3.16, 4.856], [3.655, 10.553, 3.831], [10.403, 10.548, 8.518], [5.871, 3.722, 2.684]], "Ta": [[9.246, 2.787, 9.811], [3.747, 5.567, 5.898], [7.368, 6.022, 6.653], [0.376, 7.244, 3.055], [3.252, 5.936, 9.481], [8.58, 10.713, 5.796], [0.101, 7.47, 10.184], [5.893, 3.16, 10.097], [0.617, 4.156, 4.638], [1.221, 9.724, 5.885]]}}, "run_times": ["a learned potential's quench at 7 K/ps in LAMMPS, 4 melts to a run, 4 runs (397 to 404 atoms): 3,228 to 3,266 s each on 4 vCPUs (AMD EPYC).", "a learned potential's quench of 6 small cells in LAMMPS (80 atoms): 157 s on 4 vCPUs (AMD EPYC).", "r²SCAN relaxation, 6 runs (77 to 80 atoms): 28 to 156 s each on 16 vCPUs (AMD EPYC, Intel Xeon).", "r²SCAN single point, 6 runs (77 to 80 atoms): 6 to 24 s each on 16 vCPUs (AMD EPYC, Intel Xeon).", "HSE06 single point, 6 runs (77 to 80 atoms): 13 to 35 s each on 16 vCPUs (AMD EPYC, Intel Xeon)."]}